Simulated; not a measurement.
{"material": "P4₂/mnm SnO₂(100) on P-3m1 CaCd₂Sb₂(0001)", "family": "junctions of semiconductors and insulators", "design": {"substrate": "CaCd2Sb2", "film": "SnO2", "fit": 1}, "method": "One abrupt interface between two stoichiometric slabs in vacuum, at 0 K, with the film strained to the substrate. Indices are on the axes of each space group's standard setting. Each crystal was relaxed beforehand in r²SCAN+rVV10 in VASP. The learned potential PET-MAD ranked its faces and endings, and with D3 chose the arrangement, and but for magnetic metals and some other magnets set the film's thinning and inner displacements and each slab's far face, which DFT holds as they are. r²SCAN+rVV10 in our DFT code (PAW, 480 eV, dipole correction) relaxed up to 6 Å on each side of the interface, and the same atoms of each slab alone, for up to three pairs of endings. The values are those of the pair with the highest work of separation less the cost of its two cuts, which is the potential's less what the bare slabs gain in DFT. Band edges are those of the unstrained bulk crystals in HSE06, plus any spin–orbit shift from r²SCAN in VASP, lined up by the atoms' potentials in each slab's middle, and followed to the interface along any field there.", "check_against_measurements": {"summary": "The valence offsets were compared with published measurements on 103 pairs, whatever face was measured, and the conduction offsets on 40, many of them derived from measured gaps. They were 0.91 and 0.93 eV off (root mean square). Half of the valence offsets were within 0.38 eV, but 19 missed by over 1 eV, and the worst by 3.9 eV. Sorted afterwards, those with a face that is said to be made neutral by a partly filled plane, or with a warning of a field, did no better than predicting no change, and those with a gap of over 6 eV were about 1.2 eV off. The work and the dipole are unchecked. About a fifth of the library was added after this comparison: most of its magnets, ordered alloys and semimetals, every crystal of over 24 atoms, and those with Pr, Nd or a noble gas.", "properties": {"valence offset": {"bar": "missed, with a mean error in a change of 0.92 eV, against a bar of 0.35 and 1.76 for predicting no change", "least_change_taken_as_resolved": "0.95 eV"}, "conduction offset": {"bar": "missed, with a mean error in a change of 0.70 eV, against a bar of 0.35 and 1.42 for predicting no change", "least_change_taken_as_resolved": "0.95 eV"}}}, "warnings": ["Nothing tests how far the two crystals would react in time, or whether this interface could be grown. Other faces, endings or oxygen contents can give very different values."], "caution": "Some of these results are doubtful; see the notes after them.", "substrate": {"formula": "CaCd2Sb2", "space_group": "P-3m1", "lattice_lengths_A": [4.666, 4.666, 7.579], "face": "(0001)", "cells_in_the_ending": 1, "outer_planes_before_relaxing": "Cd, Sb at 1.0 Å, Ca at 2.8 Å", "on_the_relaxed_bare_face": "each element's outermost atom lies at a depth of 0.0 Å for Cd, 0.5 Å for Sb and 2.5 Å for Ca", "hse06_gap_eV": 0.58, "r2scan_rvv10_gap_without_spin_orbit_coupling_eV": 0.54, "spin_orbit_coupling_included": true, "bare_ionisation_energy_eV": 4.0, "bare_electron_affinity_eV": 3.42}, "film": {"formula": "SnO2", "space_group": "P4_2/mnm", "lattice_lengths_A": [4.752, 4.752, 3.205], "face": "(100)", "cells_in_the_ending": 1, "outer_planes_before_relaxing": "O, Sn at 0.9 Å, O at 1.8 Å, O at 2.4 Å", "on_the_relaxed_bare_face": "each element's outermost atom lies at a depth of 0.0 Å for O and 1.0 Å for Sn", "note": "The lattice lengths are the unstrained crystal's, and the bare levels the strained film's.", "hse06_gap_eV": 2.85, "r2scan_rvv10_gap_without_spin_orbit_coupling_eV": 1.75, "spin_orbit_coupling_included": true, "bare_ionisation_energy_eV": 9.19, "bare_electron_affinity_eV": 6.34}, "fit": "5 cells of SnO₂(100) on 4 of CaCd₂Sb₂(0001), with [010] along [11-20], in 75.4 Å² and 180 atoms; the film is strained by +0.9% and −1.8% in the plane and +0.8% along its normal", "values": {"valence_offset_eV": -3.71, "conduction_offset_eV": -1.44, "work_of_separation_J_per_m2": 0.69, "shortest_distance_across_A": 2.27, "interface_dipole_eV": 1.48, "alignment": "a broken gap (type III), with the lower conduction edge in SnO₂ and the higher valence edge in CaCd₂Sb₂"}, "standard_errors": {"valence_offset_eV": 0.2, "conduction_offset_eV": 0.2, "interface_dipole_eV": 0.2}, "definitions": {"valence_offset_eV": "The film's valence edge less the substrate's.", "conduction_offset_eV": "The film's conduction edge less the substrate's.", "work_of_separation_J_per_m2": "The energy to part the interface into two relaxed slabs, with the film still strained.", "shortest_distance_across_A": "The shortest distance between an atom of the substrate and one of the film.", "interface_dipole_eV": "How far joining raises the film's levels against the substrate's, from where a common vacuum level puts them.", "standard_errors": "Rough allowances for tied endings, a field in a slab, charge in r²SCAN's bands or a semimetal's gap on the k-mesh. They aren't statistical, and leave out the method's own error."}, "search": ["the learned potential PET-MAD, with D3's dispersion, relaxed 32 placings, and has a work of separation of 0.71 J/m² for this one", "CaCd₂Sb₂ ends, before relaxing and in one cell of its face, in Cd, Sb at 1.0 Å, Ca at 2.8 Å", "SnO₂ ends, before relaxing and in one cell of its face, in O, Sn at 0.9 Å, O at 1.8 Å, O at 2.4 Å"], "other_endings": [], "bonding": "shortest distance across 2.27 Å (O–Cd, the film's atom first); contacts within 1.17 times their covalent radii and 0.7 Å of both atoms' shortest: O–Cd 4.0 per nm² at 2.27–2.41 Å", "structure": {"cell_A": [[4.666, 0.0, 0.0], [0.0, 16.163, 0.0], [0.0, 0.0, 56.0]], "symbols": "Cd Sb Ca Sb Cd Cd Sb Ca Sb Cd Cd Sb Ca Sb Cd Cd Sb Ca Sb Cd Cd Sb Ca Sb Cd Cd Sb Ca Sb Cd Cd Sb Ca Sb Cd Cd Sb Ca Sb Cd Cd Sb Ca Sb Cd Cd Sb Ca Sb Cd Cd Sb Ca Sb Cd Cd Sb Ca Sb Cd O Sn O O Sn O O Sn O O Sn O O Sn O O Sn O O Sn O O Sn O O Sn O O Sn O O Sn O O Sn O O Sn O O Sn O O Sn O O Sn O O Sn O O Sn O O Sn O O Sn O O Sn O O Sn O O Sn O O Sn O O Sn O O Sn O O Sn O O Sn O O Sn O O Sn O O Sn O O Sn O O Sn O O Sn O O Sn O O Sn O O Sn O O Sn O O Sn O O Sn O", "substrate_atoms": 60, "positions_from_the_learned_potential_A": [[2.33, 1.35, 7.29], [4.66, 2.7, 7.84], [0.0, 0.0, 9.8], [2.33, 1.35, 11.57], [-0.0, 2.69, 12.59], [2.33, 1.35, 14.55], [-0.0, 2.69, 15.56], [0.0, 0.0, 17.36], [2.33, 1.35, 19.15], [-0.0, 2.69, 20.16], [2.33, 1.35, 22.13], [0.01, 2.69, 23.1], [4.58, 16.15, 24.98], [2.15, 1.4, 26.69], [4.45, 2.8, 27.51], [4.66, 5.39, 7.29], [2.33, 6.74, 7.84], [2.33, 4.04, 9.8], [-0.0, 5.39, 11.57], [2.33, 6.73, 12.59], [-0.0, 5.39, 14.55], [2.33, 6.73, 15.56], [2.33, 4.04, 17.36], [-0.0, 5.39, 19.15], [2.33, 6.73, 20.16], [-0.0, 5.39, 22.13], [2.31, 6.73, 23.09], [2.41, 4.07, 24.93], [0.19, 5.45, 26.68], [2.54, 6.75, 27.64], [2.33, 9.43, 7.29], [4.66, 10.78, 7.84], [0.0, 8.08, 9.8], [2.33, 9.43, 11.57], [-0.0, 10.78, 12.59], [2.33, 9.43, 14.55], [-0.0, 10.78, 15.56], [-0.0, 8.08, 17.36], [2.33, 9.43, 19.15], [-0.0, 10.78, 20.16], [2.33, 9.43, 22.13], [0.01, 10.79, 23.11], [4.57, 8.07, 24.89], [2.17, 9.36, 26.62], [4.48, 10.68, 27.52], [4.66, 13.47, 7.29], [2.33, 14.82, 7.84], [2.33, 12.12, 9.8], [4.67, 13.47, 11.57], [2.33, 14.82, 12.59], [4.67, 13.47, 14.55], [2.33, 14.82, 15.56], [2.33, 12.12, 17.36], [4.67, 13.47, 19.15], [2.33, 14.82, 20.16], [4.67, 13.47, 22.13], [2.32, 14.81, 23.11], [2.41, 12.14, 25.01], [0.16, 13.47, 26.83], [2.54, 14.91, 27.64], [1.08, 14.7, 48.71], [1.68, 0.16, 47.68], [2.78, 14.71, 46.82], [0.38, 0.16, 46.14], [4.08, 14.7, 45.26], [3.16, 0.16, 44.35], [0.83, 14.71, 43.79], [1.74, 0.16, 42.87], [2.63, 14.71, 41.93], [0.3, 0.16, 41.42], [4.07, 14.71, 40.48], [3.18, 0.16, 39.54], [0.85, 14.7, 39.03], [1.74, 0.16, 38.08], [2.63, 14.71, 37.14], [0.3, 0.16, 36.63], [4.07, 14.71, 35.69], [3.19, 0.17, 34.74], [0.81, 14.71, 34.18], [1.74, 0.16, 33.33], [2.68, 14.71, 32.42], [0.44, 0.15, 31.73], [4.03, 14.68, 30.94], [3.46, 0.08, 29.79], [1.08, 1.77, 48.71], [1.68, 3.39, 47.68], [2.78, 1.78, 46.82], [0.38, 3.39, 46.14], [4.08, 1.77, 45.26], [3.16, 3.39, 44.35], [0.83, 1.78, 43.79], [1.74, 3.39, 42.87], [2.63, 1.78, 41.93], [0.3, 3.4, 41.42], [4.07, 1.78, 40.48], [3.18, 3.39, 39.54], [0.85, 1.77, 39.03], [1.74, 3.39, 38.08], [2.63, 1.78, 37.14], [0.3, 3.4, 36.63], [4.07, 1.78, 35.69], [3.19, 3.4, 34.72], [0.82, 1.78, 34.18], [1.74, 3.4, 33.3], [2.65, 1.78, 32.33], [0.41, 3.38, 31.74], [4.04, 1.73, 30.89], [3.63, 3.33, 29.67], [1.08, 5.01, 48.71], [1.68, 6.62, 47.68], [2.78, 5.01, 46.82], [0.38, 6.62, 46.14], [4.08, 5.01, 45.26], [3.16, 6.62, 44.35], [0.83, 5.01, 43.79], [1.74, 6.63, 42.87], [2.63, 5.01, 41.93], [0.3, 6.63, 41.42], [4.07, 5.01, 40.48], [3.18, 6.62, 39.54], [0.85, 5.01, 39.03], [1.74, 6.63, 38.08], [2.63, 5.01, 37.14], [0.3, 6.63, 36.63], [4.07, 5.01, 35.69], [3.19, 6.62, 34.71], [0.82, 5.02, 34.15], [1.75, 6.62, 33.27], [2.66, 5.0, 32.29], [0.45, 6.63, 31.65], [4.05, 5.0, 30.84], [3.37, 6.67, 29.8], [1.08, 8.24, 48.71], [1.68, 9.86, 47.68], [2.78, 8.24, 46.82], [0.38, 9.86, 46.14], [4.08, 8.24, 45.26], [3.16, 9.86, 44.35], [0.83, 8.24, 43.79], [1.74, 9.86, 42.87], [2.63, 8.25, 41.93], [0.3, 9.86, 41.42], [4.07, 8.24, 40.48], [3.18, 9.85, 39.54], [0.85, 8.24, 39.03], [1.74, 9.86, 38.08], [2.63, 8.25, 37.14], [0.3, 9.86, 36.63], [4.07, 8.24, 35.69], [3.19, 9.85, 34.73], [0.82, 8.22, 34.17], [1.74, 9.85, 33.33], [2.65, 8.26, 32.31], [0.41, 9.87, 31.79], [4.06, 8.27, 30.88], [3.69, 9.93, 29.7], [1.08, 11.47, 48.71], [1.68, 13.09, 47.68], [2.78, 11.47, 46.82], [0.38, 13.09, 46.14], [4.08, 11.47, 45.26], [3.16, 13.09, 44.35], [0.83, 11.47, 43.79], [1.74, 13.09, 42.87], [2.63, 11.48, 41.93], [0.3, 13.09, 41.42], [4.07, 11.47, 40.48], [3.18, 13.09, 39.54], [0.85, 11.47, 39.03], [1.74, 13.09, 38.08], [2.63, 11.48, 37.14], [0.3, 13.09, 36.63], [4.07, 11.47, 35.69], [3.19, 13.09, 34.74], [0.82, 11.48, 34.19], [1.75, 13.09, 33.33], [2.66, 11.46, 32.38], [0.47, 13.1, 31.74], [4.04, 11.51, 30.94], [3.34, 13.1, 29.91]], "relaxed_positions_A": [[2.33, 1.35, 7.29], [4.66, 2.7, 7.84], [0.0, 0.0, 9.8], [2.33, 1.35, 11.57], [0.0, 2.69, 12.59], [2.33, 1.35, 14.55], [0.0, 2.69, 15.56], [0.0, 0.0, 17.36], [2.33, 1.35, 19.15], [0.0, 2.69, 20.16], [2.33, 1.35, 22.13], [0.01, 2.69, 23.12], [4.59, 16.14, 24.99], [2.15, 1.39, 26.7], [4.46, 2.76, 27.51], [4.66, 5.39, 7.29], [2.33, 6.74, 7.84], [2.33, 4.04, 9.8], [0.0, 5.39, 11.57], [2.33, 6.73, 12.59], [0.0, 5.39, 14.55], [2.33, 6.73, 15.56], [2.33, 4.04, 17.36], [0.0, 5.39, 19.15], [2.33, 6.73, 20.16], [0.0, 5.39, 22.13], [2.31, 6.73, 23.11], [2.37, 4.07, 24.96], [0.13, 5.44, 26.78], [2.46, 6.76, 27.67], [2.33, 9.43, 7.29], [4.66, 10.78, 7.84], [0.0, 8.08, 9.8], [2.33, 9.43, 11.57], [0.0, 10.78, 12.59], [2.33, 9.43, 14.55], [0.0, 10.78, 15.56], [0.0, 8.08, 17.36], [2.33, 9.43, 19.15], [0.0, 10.78, 20.16], [2.33, 9.43, 22.13], [0.01, 10.78, 23.13], [4.59, 8.07, 24.92], [2.19, 9.39, 26.66], [4.51, 10.7, 27.51], [4.66, 13.47, 7.29], [2.33, 14.82, 7.84], [2.33, 12.12, 9.8], [4.67, 13.47, 11.57], [2.33, 14.82, 12.59], [4.67, 13.47, 14.55], [2.33, 14.82, 15.56], [2.33, 12.12, 17.36], [4.67, 13.47, 19.15], [2.33, 14.82, 20.16], [4.67, 13.47, 22.13], [2.32, 14.81, 23.13], [2.38, 12.17, 25.04], [0.16, 13.5, 26.96], [2.51, 14.94, 27.77], [1.14, 14.68, 48.6], [1.74, 0.14, 47.58], [2.84, 14.68, 46.71], [0.44, 0.14, 46.03], [4.14, 14.68, 45.15], [3.22, 0.14, 44.24], [0.89, 14.68, 43.68], [1.8, 0.14, 42.77], [2.69, 14.69, 41.82], [0.36, 0.14, 41.32], [4.13, 14.68, 40.37], [3.24, 0.13, 39.43], [0.91, 14.68, 38.92], [1.8, 0.14, 37.98], [2.69, 14.69, 37.04], [0.36, 0.14, 36.53], [4.13, 14.68, 35.59], [3.22, 0.14, 34.67], [0.86, 14.68, 34.09], [1.8, 0.14, 33.22], [2.78, 14.69, 32.36], [0.51, 0.12, 31.62], [4.09, 14.65, 30.83], [3.42, 0.05, 29.74], [1.14, 1.75, 48.6], [1.74, 3.37, 47.58], [2.84, 1.75, 46.71], [0.44, 3.37, 46.03], [4.14, 1.75, 45.15], [3.22, 3.37, 44.24], [0.89, 1.75, 43.68], [1.8, 3.37, 42.77], [2.69, 1.76, 41.82], [0.36, 3.37, 41.32], [4.13, 1.75, 40.37], [3.24, 3.37, 39.43], [0.91, 1.75, 38.92], [1.8, 3.37, 37.98], [2.69, 1.76, 37.04], [0.36, 3.37, 36.53], [4.13, 1.75, 35.59], [3.23, 3.37, 34.64], [0.87, 1.76, 34.09], [1.8, 3.38, 33.17], [2.74, 1.74, 32.28], [0.48, 3.35, 31.61], [4.08, 1.7, 30.79], [3.56, 3.28, 29.62], [1.14, 4.98, 48.6], [1.74, 6.6, 47.58], [2.84, 4.99, 46.71], [0.44, 6.6, 46.03], [4.14, 4.98, 45.15], [3.22, 6.6, 44.24], [0.89, 4.99, 43.68], [1.8, 6.6, 42.77], [2.69, 4.99, 41.82], [0.36, 6.61, 41.32], [4.13, 4.99, 40.37], [3.24, 6.6, 39.43], [0.91, 4.98, 38.92], [1.8, 6.6, 37.98], [2.69, 4.99, 37.04], [0.36, 6.61, 36.53], [4.13, 4.99, 35.59], [3.23, 6.6, 34.63], [0.88, 5.0, 34.07], [1.82, 6.6, 33.15], [2.76, 4.97, 32.21], [0.51, 6.62, 31.55], [4.1, 4.98, 30.68], [3.31, 6.68, 29.78], [1.14, 8.22, 48.6], [1.74, 9.83, 47.58], [2.84, 8.22, 46.71], [0.44, 9.83, 46.03], [4.14, 8.22, 45.15], [3.22, 9.83, 44.24], [0.89, 8.22, 43.68], [1.8, 9.84, 42.77], [2.69, 8.22, 41.82], [0.36, 9.84, 41.32], [4.13, 8.22, 40.37], [3.24, 9.83, 39.43], [0.91, 8.22, 38.92], [1.8, 9.84, 37.98], [2.69, 8.22, 37.04], [0.36, 9.84, 36.53], [4.13, 8.22, 35.59], [3.23, 9.83, 34.67], [0.87, 8.2, 34.08], [1.8, 9.83, 33.23], [2.75, 8.25, 32.27], [0.48, 9.86, 31.68], [4.11, 8.26, 30.78], [3.66, 9.91, 29.63], [1.14, 11.45, 48.6], [1.74, 13.07, 47.58], [2.84, 11.45, 46.71], [0.44, 13.07, 46.03], [4.14, 11.45, 45.15], [3.22, 13.07, 44.24], [0.89, 11.45, 43.68], [1.8, 13.07, 42.77], [2.69, 11.46, 41.82], [0.36, 13.07, 41.32], [4.13, 11.45, 40.37], [3.24, 13.06, 39.43], [0.91, 11.45, 38.92], [1.8, 13.07, 37.98], [2.69, 11.46, 37.04], [0.36, 13.07, 36.53], [4.13, 11.45, 35.59], [3.22, 13.07, 34.67], [0.87, 11.46, 34.11], [1.82, 13.07, 33.22], [2.76, 11.44, 32.34], [0.54, 13.07, 31.63], [4.08, 11.49, 30.84], [3.3, 13.07, 29.88]], "largest_force_eV_per_A": 0.123}, "notes_on_the_results": {"warnings": ["The slab of SnO₂ carries a field, by which its levels are put 0.32 eV lower at the interface than in its middle. The values are less sure for that.", "In r²SCAN's narrower gaps the two crystals' bands overlap, so charge that passes between them may make the offsets too small."]}, "run_times": ["structure search with the learned potential PET-MAD and D3 (180 atoms): 375 s on 16 vCPUs (AMD EPYC).", "r²SCAN+rVV10 potentials and edges of a bulk crystal in our DFT code, 2 runs (5 to 6 atoms): 4 to 6 s each on 16 vCPUs (AMD EPYC, Intel Xeon).", "HSE06 band edges of a bulk crystal in our DFT code, 2 runs (5 to 6 atoms): 5 to 7 s each on 16 vCPUs (AMD EPYC).", "r²SCAN+rVV10 relaxation of a slab in our DFT code, 3 runs (60 to 180 atoms): 145 to 3,529 s each on 16 vCPUs (Intel Xeon).", "r²SCAN+rVV10 single point of a slab in our DFT code, 3 runs (60 to 180 atoms): 91 to 691 s each on 16 vCPUs (Intel Xeon)."]}